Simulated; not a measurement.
{"material": "Pnma SnSe(100) on I-42d CuBSe₂(110)", "family": "junctions of semiconductors and insulators", "design": {"substrate": "CuBSe2", "film": "SnSe", "fit": 1}, "method": "One abrupt interface between two stoichiometric slabs in vacuum, at 0 K, with the film strained to the substrate. Indices are on the axes of each space group's standard setting. Each crystal was relaxed beforehand in r²SCAN+rVV10 in VASP. The learned potential PET-MAD ranked its faces and endings, and with D3 chose the arrangement, and but for magnetic metals and some other magnets set the film's thinning and inner displacements and each slab's far face, which DFT holds as they are. r²SCAN+rVV10 in our DFT code (PAW, 480 eV, dipole correction) relaxed up to 6 Å on each side of the interface, and the same atoms of each slab alone, for up to three pairs of endings. The values are those of the pair with the highest work of separation less the cost of its two cuts, which is the potential's less what the bare slabs gain in DFT. Band edges are those of the unstrained bulk crystals in HSE06, plus any spin–orbit shift from r²SCAN in VASP, lined up by the atoms' potentials in each slab's middle, and followed to the interface along any field there.", "check_against_measurements": {"summary": "The valence offsets were compared with published measurements on 103 pairs, whatever face was measured, and the conduction offsets on 40, many of them derived from measured gaps. They were 0.91 and 0.93 eV off (root mean square). Half of the valence offsets were within 0.38 eV, but 19 missed by over 1 eV, and the worst by 3.9 eV. Sorted afterwards, those with a face that is said to be made neutral by a partly filled plane, or with a warning of a field, did no better than predicting no change, and those with a gap of over 6 eV were about 1.2 eV off. The work and the dipole are unchecked. About a fifth of the library was added after this comparison: most of its magnets, ordered alloys and semimetals, every crystal of over 24 atoms, and those with Pr, Nd or a noble gas.", "properties": {"valence offset": {"bar": "missed, with a mean error in a change of 0.92 eV, against a bar of 0.35 and 1.76 for predicting no change", "least_change_taken_as_resolved": "0.95 eV"}, "conduction offset": {"bar": "missed, with a mean error in a change of 0.70 eV, against a bar of 0.35 and 1.42 for predicting no change", "least_change_taken_as_resolved": "0.95 eV"}}}, "known_limit": "Our DFT code often warns that a k-mesh, which is shifted off Γ, lacks the crystal's symmetry. For 107 bulk crystals with that warning, the HSE06 gaps were within 0.1 eV of VASP's. Its effect on the slabs is untested.", "warnings": ["Nothing tests how far the two crystals would react in time, or whether this interface could be grown. Other faces, endings or oxygen contents can give very different values."], "substrate": {"formula": "CuBSe2", "space_group": "I-42d", "lattice_lengths_A": [5.273, 5.273, 9.643], "face": "(110)", "cells_in_the_ending": 1, "outer_planes_before_relaxing": "CuBSe, Se at 0.3 Å, CuBSe at 2.0 Å, Se at 2.2 Å", "on_the_relaxed_bare_face": "each element's outermost atom lies at a depth of 0.0 Å for Se, 0.9 Å for Cu and 1.1 Å for B", "hse06_gap_eV": 2.34, "r2scan_rvv10_gap_without_spin_orbit_coupling_eV": 1.66, "spin_orbit_coupling_included": true, "bare_ionisation_energy_eV": 5.45, "bare_electron_affinity_eV": 3.1}, "film": {"formula": "SnSe", "space_group": "Pnma", "lattice_lengths_A": [11.486, 4.112, 4.608], "face": "(100)", "cells_in_the_ending": 1, "outer_planes_before_relaxing": "Sn, Se at 0.3 Å, Se at 2.7 Å", "on_the_relaxed_bare_face": "each element's outermost atom lies at a depth of 0.0 Å for Sn and 0.3 Å for Se", "note": "The lattice lengths are the unstrained crystal's, and the bare levels the strained film's.", "hse06_gap_eV": 0.98, "r2scan_rvv10_gap_without_spin_orbit_coupling_eV": 0.84, "spin_orbit_coupling_included": true, "bare_ionisation_energy_eV": 4.65, "bare_electron_affinity_eV": 3.67}, "fit": "6 cells of SnSe(100) on 3 of CuBSe₂(110), with [012] along [001], in 107.9 Å² and 216 atoms; the film is strained by −0.7% and −4.5% in the plane and +1.6% along its normal", "values": {"valence_offset_eV": 0.83, "conduction_offset_eV": -0.53, "work_of_separation_J_per_m2": 0.29, "shortest_distance_across_A": 3.13, "interface_dipole_eV": 0.03, "alignment": "straddling (type I), with the lower conduction edge in SnSe and the higher valence edge in SnSe"}, "standard_errors": {}, "definitions": {"valence_offset_eV": "The film's valence edge less the substrate's.", "conduction_offset_eV": "The film's conduction edge less the substrate's.", "work_of_separation_J_per_m2": "The energy to part the interface into two relaxed slabs, with the film still strained.", "shortest_distance_across_A": "The shortest distance between an atom of the substrate and one of the film.", "interface_dipole_eV": "How far joining raises the film's levels against the substrate's, from where a common vacuum level puts them."}, "search": ["the learned potential PET-MAD, with D3's dispersion, relaxed 32 placings, and has a work of separation of 0.33 J/m² for this one", "CuBSe₂ ends, before relaxing and in one cell of its face, in CuBSe, Se at 0.3 Å, CuBSe at 2.0 Å, Se at 2.2 Å", "SnSe ends, before relaxing and in one cell of its face, in Sn, Se at 0.3 Å, Se at 2.7 Å"], "other_endings": [], "bonding": "shortest distance across 3.13 Å (Sn–Se, the film's atom first); contacts within 1.17 times their covalent radii and 0.7 Å of both atoms' shortest: none", "structure": {"cell_A": [[-7.628, 5.899, 0.0], [-3.029, -11.799, 0.0], [0.0, 0.0, 56.0]], "symbols": "Se Cu B Se Se Cu B Se Se Cu B Se Se Cu B Se Se Cu B Se Se Cu B Se Se Cu B Se Se Cu B Se Se Cu B Se Se Cu B Se Se Cu B Se Se Cu B Se Se Cu B Se Se Cu B Se Se Cu B Se Se Cu B Se Se Cu B Se Se Cu B Se Se Cu B Se Se Cu B Se Se Cu B Se Se Cu B Se Se Cu B Se Se Cu B Se Se Cu B Se Se Cu B Se Se Cu B Se Se Cu B Se Se Cu B Se Se Cu B Se Sn Se Se Sn Sn Se Se Sn Sn Se Se Sn Sn Se Se Sn Sn Se Se Sn Sn Se Se Sn Sn Se Se Sn Sn Se Se Sn Sn Se Se Sn Sn Se Se Sn Sn Se Se Sn Sn Se Se Sn Sn Se Se Sn Sn Se Se Sn Sn Se Se Sn Sn Se Se Sn Sn Se Se Sn Sn Se Se Sn Sn Se Se Sn Sn Se Se Sn Sn Se Se Sn Sn Se Se Sn Sn Se Se Sn Sn Se Se Sn", "substrate_atoms": 120, "positions_from_the_learned_potential_A": [[-6.96, 0.95, 7.43], [-8.76, -0.19, 8.36], [-6.63, 2.56, 8.43], [-3.24, -2.5, 8.09], [-7.85, 3.62, 9.63], [-6.22, 0.22, 9.6], [-2.2, -2.96, 9.81], [-2.38, -5.03, 10.01], [-3.1, -2.08, 11.51], [-6.83, 2.96, 11.69], [-1.52, -5.9, 11.69], [-7.16, 0.61, 11.82], [-2.57, -5.3, 13.36], [-2.28, -2.95, 13.54], [-6.1, 0.0, 13.54], [-7.71, 3.82, 13.71], [-6.94, 0.87, 15.23], [-1.51, -5.9, 15.4], [-6.86, 2.95, 15.4], [-3.34, -2.35, 15.57], [-7.92, 3.55, 17.09], [-6.1, 0.0, 17.27], [-2.28, -2.95, 17.27], [-2.36, -5.03, 17.44], [-3.13, -2.08, 18.96], [-6.86, 2.95, 19.13], [-1.51, -5.9, 19.13], [-7.15, 0.6, 19.3], [-2.59, -5.29, 20.83], [-2.27, -2.93, 21.01], [-6.11, -0.02, 20.98], [-7.69, 3.81, 21.16], [-6.95, 0.86, 22.67], [-1.65, -5.58, 23.03], [-6.79, 2.93, 22.84], [-3.31, -2.25, 23.06], [-7.85, 3.33, 24.57], [-4.3, -6.13, 24.36], [-2.08, -3.39, 24.16], [-2.44, -4.99, 25.18], [-3.9, -10.85, 7.43], [-2.67, -0.19, 8.36], [-3.56, -9.24, 8.43], [-4.77, 3.39, 8.09], [-4.79, -8.18, 9.63], [-3.16, -11.58, 9.6], [-6.76, -8.86, 9.81], [-3.91, 0.87, 10.01], [-7.66, -7.98, 11.51], [-3.76, -8.84, 11.69], [-3.05, -0.0, 11.69], [-1.06, 0.61, 11.82], [-4.11, 0.6, 13.36], [-3.81, 2.95, 13.54], [-3.03, -11.8, 13.54], [-4.64, -7.98, 13.71], [-3.88, -10.93, 15.23], [-3.05, 0.0, 15.4], [-3.8, -8.85, 15.4], [-4.87, 3.55, 15.57], [-4.85, -8.25, 17.09], [-0.0, 0.0, 17.27], [-3.81, 2.95, 17.27], [-3.9, 0.87, 17.44], [-7.69, -7.98, 18.96], [-3.8, -8.85, 19.13], [-3.05, 0.0, 19.13], [-1.06, 0.6, 19.3], [-4.12, 0.6, 20.84], [-6.82, -8.84, 20.98], [-0.01, -0.02, 20.97], [-4.62, -7.98, 21.16], [-3.89, -10.92, 22.65], [-3.17, 0.31, 23.04], [-3.72, -8.85, 22.85], [-4.83, 3.63, 23.04], [-4.79, -8.45, 24.58], [-5.89, -0.18, 24.49], [-3.6, 2.51, 24.16], [-3.96, 0.92, 25.2], [-5.43, -4.95, 7.43], [-7.23, -6.09, 8.36], [-5.09, -3.34, 8.43], [-9.34, -2.5, 8.09], [-6.32, -2.28, 9.63], [-4.69, -5.68, 9.6], [-8.3, -2.96, 9.81], [-8.48, -5.03, 10.01], [-9.19, -2.08, 11.51], [-5.29, -2.94, 11.69], [-7.62, -5.9, 11.69], [-5.62, -5.29, 11.82], [-8.67, -5.3, 13.36], [-8.38, -2.95, 13.54], [-4.56, -5.9, 13.54], [-6.18, -2.08, 13.71], [-5.41, -5.03, 15.23], [-7.61, -5.9, 15.4], [-5.33, -2.95, 15.4], [-9.44, -2.35, 15.57], [-6.39, -2.35, 17.09], [-4.56, -5.9, 17.27], [-8.38, -2.95, 17.27], [-8.46, -5.03, 17.44], [-9.22, -2.08, 18.96], [-5.33, -2.95, 19.13], [-7.61, -5.9, 19.13], [-5.62, -5.3, 19.3], [-8.69, -5.3, 20.83], [-8.36, -2.94, 20.99], [-4.58, -5.91, 20.98], [-6.16, -2.09, 21.17], [-5.43, -5.03, 22.66], [-7.71, -5.69, 23.0], [-5.27, -2.95, 22.86], [-9.39, -2.23, 23.04], [-6.33, -2.53, 24.6], [-7.39, 5.65, 24.37], [-8.2, -3.3, 24.21], [-8.55, -4.97, 25.11], [-8.0, -1.13, 48.57], [-5.32, -1.79, 48.26], [-8.11, -0.81, 45.85], [-5.19, -2.13, 45.54], [-7.39, -2.32, 42.75], [-4.45, -3.65, 42.4], [-7.25, -2.67, 40.0], [-4.6, -3.31, 39.65], [-7.97, -1.25, 36.91], [-5.32, -1.88, 36.57], [-8.11, -0.9, 34.16], [-5.17, -2.23, 33.82], [-7.39, -2.39, 30.99], [-4.46, -3.71, 30.71], [-7.27, -2.77, 28.29], [-4.59, -3.4, 27.95], [-6.49, 4.77, 48.57], [-6.83, -7.69, 48.26], [-6.6, 5.09, 45.85], [-6.71, -8.03, 45.54], [-5.88, 3.58, 42.75], [-2.93, 2.25, 42.4], [-5.73, 3.23, 40.0], [-6.11, -9.21, 39.65], [-6.45, 4.65, 36.91], [-6.83, -7.78, 36.57], [-6.6, 5.0, 34.16], [-6.69, -8.13, 33.82], [-5.9, 3.47, 30.99], [-2.97, 2.19, 30.79], [-5.75, 3.17, 28.24], [-6.07, -9.31, 28.05], [-3.93, -9.0, 48.57], [-8.87, -3.76, 48.26], [-4.04, -8.68, 45.85], [-8.75, -4.1, 45.54], [-3.32, -10.19, 42.75], [-8.0, -5.62, 42.4], [-3.17, -10.54, 40.0], [-8.15, -5.28, 39.65], [-3.89, -9.11, 36.91], [-8.87, -3.84, 36.57], [-4.04, -8.76, 34.16], [-8.73, -4.19, 33.82], [-3.33, -10.28, 31.01], [-8.03, -5.7, 30.89], [-3.19, -10.6, 28.29], [-8.12, -5.42, 28.14], [-5.97, -5.06, 48.57], [-3.28, -5.72, 48.26], [-6.08, -4.74, 45.85], [-3.16, -6.07, 45.54], [-5.35, -6.26, 42.75], [-2.41, -7.59, 42.4], [-5.21, -6.6, 40.0], [-2.56, -7.24, 39.65], [-5.93, -5.18, 36.91], [-3.28, -5.81, 36.57], [-6.08, -4.83, 34.16], [-3.14, -6.16, 33.82], [-5.35, -6.32, 31.02], [-2.43, -7.67, 30.71], [-5.23, -6.63, 28.27], [-2.55, -7.31, 27.99], [-2.41, -3.1, 48.57], [-7.36, 2.14, 48.26], [-2.52, -2.78, 45.85], [-7.23, 1.8, 45.54], [-1.8, -4.29, 42.75], [-6.49, 0.28, 42.4], [-1.65, -4.64, 40.0], [-6.64, 0.62, 39.65], [-2.38, -3.21, 36.91], [-7.35, 2.05, 36.57], [-2.52, -2.86, 34.16], [-7.21, 1.71, 33.82], [-1.8, -4.36, 31.1], [-6.51, 0.21, 30.62], [-1.67, -4.69, 28.42], [-6.66, 0.58, 27.85], [-4.45, 0.84, 48.57], [-1.77, 0.18, 48.26], [-4.56, 1.16, 45.85], [-1.64, -0.17, 45.54], [-3.84, -0.36, 42.75], [-0.9, -1.69, 42.4], [-3.69, -0.71, 40.0], [-1.05, -1.34, 39.65], [-4.41, 0.72, 36.91], [-1.76, 0.09, 36.57], [-4.56, 1.07, 34.16], [-1.62, -0.26, 33.82], [-3.88, -0.44, 31.03], [-0.93, -1.75, 30.72], [-3.75, -0.75, 28.32], [-1.07, -1.41, 27.98]], "relaxed_positions_A": [[-6.96, 0.95, 7.43], [-8.76, -0.19, 8.36], [-6.63, 2.56, 8.43], [-3.24, -2.5, 8.09], [-7.85, 3.62, 9.63], [-6.22, 0.22, 9.6], [-2.2, -2.96, 9.81], [-2.38, -5.03, 10.01], [-3.1, -2.08, 11.51], [-6.83, 2.96, 11.69], [-1.52, -5.9, 11.69], [-7.16, 0.61, 11.82], [-2.57, -5.3, 13.36], [-2.28, -2.95, 13.54], [-6.1, 0.0, 13.54], [-7.71, 3.82, 13.71], [-6.94, 0.87, 15.23], [-1.51, -5.9, 15.4], [-6.86, 2.95, 15.4], [-3.34, -2.35, 15.57], [-7.92, 3.55, 17.09], [-6.1, 0.0, 17.27], [-2.28, -2.95, 17.27], [-2.36, -5.03, 17.44], [-3.13, -2.08, 18.96], [-6.86, 2.95, 19.13], [-1.51, -5.9, 19.13], [-7.15, 0.6, 19.3], [-2.58, -5.29, 20.84], [-2.28, -2.93, 21.0], [-6.11, -0.02, 20.98], [-7.69, 3.81, 21.16], [-6.93, 0.86, 22.66], [-1.64, -5.58, 23.07], [-6.78, 2.93, 22.84], [-3.3, -2.25, 23.05], [-7.84, 3.32, 24.57], [-4.29, -6.12, 24.41], [-2.06, -3.42, 24.13], [-2.42, -4.98, 25.21], [-3.9, -10.85, 7.43], [-2.67, -0.19, 8.36], [-3.56, -9.24, 8.43], [-4.77, 3.39, 8.09], [-4.79, -8.18, 9.63], [-3.16, -11.58, 9.6], [-6.76, -8.86, 9.81], [-3.91, 0.87, 10.01], [-7.66, -7.98, 11.51], [-3.76, -8.84, 11.69], [-3.05, -0.0, 11.69], [-1.06, 0.61, 11.82], [-4.11, 0.6, 13.36], [-3.81, 2.95, 13.54], [-3.03, -11.8, 13.54], [-4.64, -7.98, 13.71], [-3.88, -10.93, 15.23], [-3.05, 0.0, 15.4], [-3.8, -8.85, 15.4], [-4.87, 3.55, 15.57], [-4.85, -8.25, 17.09], [0.0, 0.0, 17.27], [-3.81, 2.95, 17.27], [-3.9, 0.87, 17.44], [-7.69, -7.98, 18.96], [-3.8, -8.85, 19.13], [-3.05, 0.0, 19.13], [-1.06, 0.6, 19.3], [-4.11, 0.6, 20.84], [-6.83, -8.84, 20.99], [-0.01, -0.02, 20.98], [-4.63, -7.99, 21.16], [-3.87, -10.92, 22.65], [-3.16, 0.3, 23.07], [-3.72, -8.85, 22.85], [-4.83, 3.63, 23.03], [-4.79, -8.46, 24.57], [-5.88, -0.19, 24.5], [-3.59, 2.48, 24.13], [-3.95, 0.91, 25.2], [-5.43, -4.95, 7.43], [-7.23, -6.09, 8.36], [-5.09, -3.34, 8.43], [-9.34, -2.5, 8.09], [-6.32, -2.28, 9.63], [-4.69, -5.68, 9.6], [-8.3, -2.96, 9.81], [-8.48, -5.03, 10.01], [-9.19, -2.08, 11.51], [-5.29, -2.94, 11.69], [-7.62, -5.9, 11.69], [-5.62, -5.29, 11.82], [-8.67, -5.3, 13.36], [-8.38, -2.95, 13.54], [-4.56, -5.9, 13.54], [-6.18, -2.08, 13.71], [-5.41, -5.03, 15.23], [-7.61, -5.9, 15.4], [-5.33, -2.95, 15.4], [-9.44, -2.35, 15.57], [-6.39, -2.35, 17.09], [-4.56, -5.9, 17.27], [-8.38, -2.95, 17.27], [-8.46, -5.03, 17.44], [-9.22, -2.08, 18.96], [-5.33, -2.95, 19.13], [-7.61, -5.9, 19.13], [-5.62, -5.3, 19.3], [-8.68, -5.3, 20.84], [-8.37, -2.94, 21.0], [-4.57, -5.91, 20.98], [-6.16, -2.09, 21.16], [-5.4, -5.03, 22.66], [-7.7, -5.64, 23.04], [-5.26, -2.94, 22.86], [-9.4, -2.23, 23.04], [-6.33, -2.55, 24.58], [-7.38, 5.65, 24.39], [-8.17, -3.37, 24.14], [-8.53, -4.98, 25.15], [-8.06, -1.11, 48.58], [-5.37, -1.77, 48.27], [-8.17, -0.79, 45.86], [-5.25, -2.11, 45.55], [-7.44, -2.3, 42.76], [-4.5, -3.63, 42.41], [-7.3, -2.65, 40.01], [-4.65, -3.29, 39.66], [-8.02, -1.22, 36.92], [-5.37, -1.86, 36.58], [-8.17, -0.87, 34.17], [-5.23, -2.21, 33.83], [-7.4, -2.41, 31.01], [-4.49, -3.71, 30.72], [-7.28, -2.79, 28.3], [-4.59, -3.41, 28.0], [-6.54, 4.79, 48.58], [-6.89, -7.67, 48.27], [-6.65, 5.11, 45.86], [-6.76, -8.01, 45.55], [-5.93, 3.6, 42.76], [-2.99, 2.27, 42.41], [-5.78, 3.25, 40.01], [-6.17, -9.19, 39.66], [-6.51, 4.68, 36.92], [-6.88, -7.76, 36.58], [-6.65, 5.03, 34.17], [-6.74, -8.1, 33.83], [-5.92, 3.45, 31.0], [-2.99, 2.2, 30.82], [-5.78, 3.15, 28.24], [-6.07, -9.33, 28.1], [-3.98, -8.97, 48.58], [-8.92, -3.74, 48.27], [-4.09, -8.65, 45.86], [-8.8, -4.08, 45.55], [-3.37, -10.17, 42.76], [-8.05, -5.6, 42.41], [-3.22, -10.52, 40.01], [-8.2, -5.25, 39.66], [-3.94, -9.09, 36.92], [-8.92, -3.82, 36.58], [-4.09, -8.74, 34.17], [-8.78, -4.17, 33.83], [-3.34, -10.27, 31.04], [-8.04, -5.72, 30.93], [-3.21, -10.6, 28.31], [-8.12, -5.44, 28.22], [-6.02, -5.04, 48.58], [-3.33, -5.7, 48.27], [-6.13, -4.72, 45.86], [-3.21, -6.04, 45.55], [-5.41, -6.23, 42.76], [-2.46, -7.56, 42.41], [-5.26, -6.58, 40.01], [-2.61, -7.22, 39.66], [-5.98, -5.16, 36.92], [-3.33, -5.79, 36.58], [-6.13, -4.81, 34.17], [-3.19, -6.14, 33.83], [-5.34, -6.33, 31.03], [-2.45, -7.67, 30.68], [-5.24, -6.64, 28.26], [-2.54, -7.33, 27.98], [-2.47, -3.07, 48.58], [-7.41, 2.16, 48.27], [-2.58, -2.76, 45.86], [-7.28, 1.82, 45.55], [-1.85, -4.27, 42.76], [-6.54, 0.3, 42.41], [-1.71, -4.62, 40.01], [-6.69, 0.65, 39.66], [-2.43, -3.19, 36.92], [-7.41, 2.08, 36.58], [-2.58, -2.84, 34.17], [-7.26, 1.73, 33.83], [-1.82, -4.35, 31.14], [-6.54, 0.2, 30.62], [-1.69, -4.71, 28.45], [-6.67, 0.55, 27.89], [-4.5, 0.86, 48.58], [-1.82, 0.2, 48.27], [-4.61, 1.18, 45.86], [-1.69, -0.14, 45.55], [-3.89, -0.34, 42.76], [-0.95, -1.67, 42.41], [-3.74, -0.68, 40.01], [-1.1, -1.32, 39.66], [-4.47, 0.74, 36.92], [-1.82, 0.11, 36.58], [-4.61, 1.09, 34.17], [-1.67, -0.24, 33.83], [-3.89, -0.43, 31.06], [-0.95, -1.75, 30.7], [-3.76, -0.74, 28.35], [-1.08, -1.41, 27.99]], "largest_force_eV_per_A": 0.021}, "run_times": ["structure search with the learned potential PET-MAD and D3 (216 atoms): 336 s on 16 vCPUs (AMD EPYC).", "r²SCAN+rVV10 potentials and edges of a bulk crystal in our DFT code, 2 runs (8 atoms): 9 to 18 s each on 16 vCPUs (AMD EPYC).", "HSE06 band edges of a bulk crystal in our DFT code, 2 runs (8 atoms): 15 s each on 16 vCPUs (AMD EPYC).", "r²SCAN+rVV10 relaxation of a slab in our DFT code, 3 runs (96 to 216 atoms): 106 to 1,454 s each on 16 vCPUs (AMD EPYC).", "r²SCAN+rVV10 single point of a slab in our DFT code, 3 runs (96 to 216 atoms): 65 to 521 s each on 16 vCPUs (AMD EPYC)."]}